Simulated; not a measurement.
{"formula": "Ca2Rh3Ir", "space_group": "P6_3/mmc", "property": "Bader charges", "method": {"name": "r²SCAN, with Bader's analysis of the density", "program": "our DFT code", "known_error": "In our tests on over 100 crystals, our DFT code's and VASP's mean charges of an element differed by 0.01 e in the median, and by about 0.3 e at most, in perchlorates, where our DFT code's match a calculation with all the electrons."}, "notes": ["A Bader charge is not an oxidation state: in a salt it's usually smaller, and in an alloy it also counts how the atoms share the space.", "Our own script averages the atoms' charges, and gives any maximum of the density on a bond between two like atoms of a non-metal or metalloid to those atoms.", "Electrons between the atoms, as in an electride, count as an atom's unless the density has a maximum there.", "The values leave out spin–orbit coupling."], "caution": "The crystal's structure or ground state is in some doubt; see the notes after the results.", "values": {"mean_charges_e": {"Ca": 1.34, "Rh": -0.62, "Ir": -0.81}, "mean_basin_volumes_Å3": {"Ca": 12.4, "Rh": 19.5, "Ir": 22.1}}, "structure": {"cell": {"a": 5.291, "c": 8.682}, "sites": [["Ca", "4f", "1/3", "2/3", 0.068], ["Rh", "6h", 0.831, 0.662, 0.25], ["Ir", "2a", 0, 0, 0]], "relaxed_in": "r²SCAN", "starting_structure": "a guess, made by putting other elements into another crystal's structure, and relaxing or resizing it with learned potentials"}, "ground_state": {"method": "r²SCAN", "program": "our DFT code", "energy_above_hull_meV_per_atom": 0, "magnetic_order": "none"}, "notes_on_the_results": {"notes": ["The remaining notes are on the crystal's structure and ground state.", "Learned potentials relaxed some other structures of this formula and put them higher, and DFT didn't calculate them, so one may still be lower."]}, "run_times": {"this_property": ["Our DFT code, r²SCAN single point with Bader charges (12 atoms, 600 k-points): 24 s on 4 vCPUs (AMD EPYC)."]}}